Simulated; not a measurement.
{"material": "P2₁2₁2₁ BaSiO₃(001) on R-3m KYS₂(10-14)", "family": "junctions of semiconductors and insulators", "design": {"substrate": "KYS2", "film": "BaSiO3", "fit": 1}, "method": "One abrupt interface between two stoichiometric slabs in vacuum, at 0 K, with the film strained to the substrate. Indices are on the axes of each space group's standard setting. Each crystal was relaxed beforehand in r²SCAN+rVV10 in VASP. The learned potential PET-MAD ranked its faces and endings, and with D3 chose the arrangement, and but for magnetic metals and some other magnets set the film's thinning and inner displacements and each slab's far face, which DFT holds as they are. r²SCAN+rVV10 in our DFT code (PAW, 480 eV, dipole correction) relaxed up to 6 Å on each side of the interface, and the same atoms of each slab alone, for up to three pairs of endings. The values are those of the pair with the highest work of separation less the cost of its two cuts, which is the potential's less what the bare slabs gain in DFT. Band edges are those of the unstrained bulk crystals in HSE06, plus any spin–orbit shift from r²SCAN in VASP, lined up by the atoms' potentials in each slab's middle, and followed to the interface along any field there.", "check_against_measurements": {"summary": "The valence offsets were compared with published measurements on 103 pairs, whatever face was measured, and the conduction offsets on 40, many of them derived from measured gaps. They were 0.91 and 0.93 eV off (root mean square). Half of the valence offsets were within 0.38 eV, but 19 missed by over 1 eV, and the worst by 3.9 eV. Sorted afterwards, those with a face that is said to be made neutral by a partly filled plane, or with a warning of a field, did no better than predicting no change, and those with a gap of over 6 eV were about 1.2 eV off. The work and the dipole are unchecked. About a fifth of the library was added after this comparison: most of its magnets, ordered alloys and semimetals, every crystal of over 24 atoms, and those with Pr, Nd or a noble gas.", "properties": {"valence offset": {"bar": "missed, with a mean error in a change of 0.92 eV, against a bar of 0.35 and 1.76 for predicting no change", "least_change_taken_as_resolved": "0.95 eV"}, "conduction offset": {"bar": "missed, with a mean error in a change of 0.70 eV, against a bar of 0.35 and 1.42 for predicting no change", "least_change_taken_as_resolved": "0.95 eV"}}}, "known_limit": "Our DFT code often warns that a k-mesh, which is shifted off Γ, lacks the crystal's symmetry. For 107 bulk crystals with that warning, the HSE06 gaps were within 0.1 eV of VASP's. Its effect on the slabs is untested.", "warnings": ["Nothing tests how far the two crystals would react in time, or whether this interface could be grown. Other faces, endings or oxygen contents can give very different values."], "caution": "Some of these results are doubtful; see the notes after them.", "substrate": {"formula": "KYS2", "space_group": "R-3m", "lattice_lengths_A": [4.027, 4.027, 21.817], "face": "(10-14)", "cells_in_the_ending": 1, "outer_planes_before_relaxing": "KYS, S at 0.4 Å, KYS at 3.1 Å", "on_the_relaxed_bare_face": "each element's outermost atom lies at a depth of 0.0 Å for K, 0.0 Å for S and 0.4 Å for Y", "hse06_gap_eV": 3.25, "r2scan_rvv10_gap_without_spin_orbit_coupling_eV": 2.68, "spin_orbit_coupling_included": true, "bare_ionisation_energy_eV": 5.42, "bare_electron_affinity_eV": 2.16}, "film": {"formula": "BaSiO3", "space_group": "P2_12_12_1", "lattice_lengths_A": [4.569, 5.577, 12.419], "face": "(001)", "cells_in_the_ending": 1, "outer_planes_before_relaxing": "O, Ba at 0.3 Å, SiO at 1.0 Å, O at 1.5 Å", "on_the_relaxed_bare_face": "each element's outermost atom lies at a depth of 0.0 Å for O, 0.3 Å for Ba and 1.1 Å for Si", "note": "The lattice lengths are the unstrained crystal's, and the bare levels the strained film's.", "hse06_gap_eV": 6.46, "r2scan_rvv10_gap_without_spin_orbit_coupling_eV": 5.34, "spin_orbit_coupling_included": true, "bare_ionisation_energy_eV": 6.31, "bare_electron_affinity_eV": -0.15}, "fit": "4 cells of BaSiO₃(001) on 3 of KYS₂(10-14), with [100] along [3-2-1-1], in 104.3 Å² and 204 atoms; the film is strained by +4.6% and −2.2% in the plane and −0.5% along its normal", "values": {"valence_offset_eV": -2.04, "conduction_offset_eV": 1.17, "work_of_separation_J_per_m2": 0.59, "shortest_distance_across_A": 2.19, "interface_dipole_eV": -1.15, "alignment": "straddling (type I), with the lower conduction edge in KYS₂ and the higher valence edge in KYS₂"}, "standard_errors": {}, "definitions": {"valence_offset_eV": "The film's valence edge less the substrate's.", "conduction_offset_eV": "The film's conduction edge less the substrate's.", "work_of_separation_J_per_m2": "The energy to part the interface into two relaxed slabs, with the film still strained.", "shortest_distance_across_A": "The shortest distance between an atom of the substrate and one of the film.", "interface_dipole_eV": "How far joining raises the film's levels against the substrate's, from where a common vacuum level puts them."}, "search": ["the learned potential PET-MAD, with D3's dispersion, relaxed 32 placings, and has a work of separation of 0.66 J/m² for this one", "KYS₂ ends, before relaxing and in one cell of its face, in KYS, S at 0.4 Å, KYS at 3.1 Å", "BaSiO₃ ends, before relaxing and in one cell of its face, in O, Ba at 0.3 Å, SiO at 1.0 Å, O at 1.5 Å", "BaSiO₃ is chiral, and the search may have laid it in either hand"], "other_endings": [], "bonding": "shortest distance across 2.19 Å (O–Y, the film's atom first); contacts within 1.17 times their covalent radii and 0.7 Å of both atoms' shortest: O–Y 1.9 per nm² at 2.19–2.32 Å, O–K 2.9 per nm² at 2.75–3.04 Å, Ba–S 4.8 per nm² at 3.15–3.65 Å, Ba–K 1.0 per nm² at 3.47 Å, Ba–Y 1.0 per nm² at 3.54 Å", "structure": {"cell_A": [[4.027, 8.631, 0.0], [-8.053, 8.631, 0.0], [0.0, 0.0, 50.4]], "symbols": "S K Y S S K Y S S K Y S S K Y S S K Y S S K Y S S K Y S S K Y S S K Y S S K Y S S K Y S S K Y S S K Y S S K Y S S K Y S S K Y S S K Y S S K Y S S K Y S S K Y S S K Y S O Ba O Si O O Si O Ba O O Ba O Si O O Si O Ba O O Ba O Si O O Si O Ba O O Ba O Si O O Si O Ba O O Ba O Si O O Si O Ba O O Ba O Si O O Si O Ba O O Ba O Si O O Si O Ba O O Ba O Si O O Si O Ba O O Ba O Si O O Si O Ba O O Ba O Si O O Si O Ba O O Ba O Si O O Si O Ba O O Ba O Si O O Si O Ba O", "substrate_atoms": 84, "positions_from_the_learned_potential_A": [[-6.04, 8.44, 6.78], [-4.02, 14.58, 6.78], [-4.03, 10.17, 7.16], [-2.01, 12.09, 7.13], [0.0, 10.29, 9.81], [-6.04, 7.83, 9.88], [-2.01, 12.21, 9.88], [-4.03, 14.06, 10.06], [-2.01, 12.19, 12.66], [-4.03, 9.75, 12.83], [-4.03, 14.07, 12.83], [-6.04, 7.31, 13.01], [-4.03, 5.43, 15.59], [-2.01, 11.63, 15.77], [-6.04, 7.31, 15.77], [-4.03, 9.19, 15.95], [-6.04, 7.31, 18.53], [-4.03, 13.51, 18.71], [-4.03, 9.19, 18.71], [-2.01, 11.07, 18.89], [-0.05, 9.16, 21.47], [-5.96, 6.71, 21.7], [-2.03, 11.1, 21.7], [-4.0, 13.0, 21.8], [-2.16, 11.11, 24.47], [-4.11, 8.73, 24.82], [-4.08, 13.28, 24.67], [-1.81, 14.77, 24.8], [2.02, 8.44, 6.78], [0.01, 5.95, 6.78], [-0.0, 1.54, 7.16], [-6.04, 12.09, 7.13], [-4.03, 10.29, 9.81], [2.02, 7.83, 9.88], [-6.04, 12.21, 9.88], [-0.0, 5.43, 10.06], [-6.04, 12.19, 12.66], [0.0, 1.12, 12.83], [0.0, 5.43, 12.83], [2.01, 7.31, 13.01], [-4.03, 14.07, 15.59], [-6.04, 11.63, 15.77], [2.01, 7.31, 15.77], [0.0, 0.56, 15.95], [2.01, 7.31, 18.53], [0.0, 4.87, 18.71], [0.0, 0.56, 18.71], [-6.04, 11.07, 18.89], [-4.04, 9.21, 21.5], [2.05, 6.81, 21.61], [-5.98, 11.12, 21.65], [-0.04, 4.33, 21.59], [-6.07, 11.36, 24.4], [-7.69, 8.77, 24.58], [-0.04, 4.52, 24.13], [1.86, 6.39, 24.63], [-2.01, 8.44, 6.78], [-4.02, 5.95, 6.78], [-0.0, 10.17, 7.16], [-2.01, 3.46, 7.13], [0.0, 1.66, 9.81], [-2.01, 7.83, 9.88], [-2.01, 3.58, 9.88], [-4.03, 5.43, 10.06], [-2.01, 3.56, 12.66], [0.0, 9.75, 12.83], [-4.03, 5.43, 12.83], [-2.01, 7.31, 13.01], [-0.0, 5.43, 15.59], [-2.01, 3.0, 15.77], [-2.01, 7.31, 15.77], [0.0, 9.19, 15.95], [-2.01, 7.31, 18.53], [-4.03, 4.87, 18.71], [0.0, 9.19, 18.71], [-2.01, 2.44, 18.89], [0.07, 0.56, 21.45], [-2.11, 6.76, 21.72], [-2.04, 2.34, 21.67], [0.03, 12.85, 21.88], [-1.82, 2.34, 24.39], [-0.27, 8.57, 24.78], [0.1, 12.71, 24.73], [-2.09, 6.01, 24.86], [0.84, 9.28, 43.62], [-0.82, 2.16, 43.32], [3.44, 8.23, 42.82], [-0.31, 9.48, 42.56], [-2.99, 3.65, 42.16], [0.35, 9.98, 41.08], [1.16, 11.4, 40.75], [-1.31, 2.39, 40.59], [2.8, 8.31, 39.93], [0.43, 12.11, 39.52], [1.93, 8.85, 37.52], [-2.62, 3.1, 37.18], [-0.75, 10.0, 36.57], [2.98, 8.73, 36.33], [-0.45, 1.62, 35.95], [2.22, 8.25, 34.92], [-0.54, 2.49, 34.52], [-2.08, 2.79, 34.23], [-0.18, 9.84, 33.7], [0.3, 1.82, 33.33], [0.76, 9.58, 31.3], [-0.87, 2.21, 30.99], [3.31, 8.32, 30.08], [-0.33, 9.59, 30.13], [-3.19, 3.9, 29.57], [0.34, 10.13, 28.68], [1.05, 11.59, 28.22], [-1.43, 2.62, 28.09], [2.55, 8.58, 27.53], [0.24, 12.17, 26.95], [-1.17, 4.96, 43.62], [1.19, 6.47, 43.32], [1.42, 3.92, 42.82], [-2.32, 5.16, 42.56], [-0.98, 7.97, 42.16], [-1.66, 5.66, 41.08], [-0.85, 7.08, 40.75], [0.71, 6.7, 40.59], [0.78, 4.0, 39.93], [-1.58, 7.8, 39.52], [-0.08, 4.54, 37.52], [-0.61, 7.41, 37.18], [-2.76, 5.69, 36.57], [0.96, 4.42, 36.33], [1.56, 5.94, 35.95], [0.2, 3.94, 34.92], [1.48, 6.8, 34.52], [-0.07, 7.11, 34.23], [-2.19, 5.53, 33.7], [2.32, 6.14, 33.33], [-1.34, 4.97, 31.23], [1.23, 6.4, 30.94], [1.32, 3.8, 30.21], [-2.43, 5.29, 30.11], [-0.78, 8.01, 29.84], [-1.76, 5.89, 28.7], [-0.78, 7.2, 28.35], [0.73, 6.64, 28.19], [0.78, 3.93, 27.51], [-1.4, 8.15, 27.25], [-4.19, 11.43, 43.62], [-1.83, 12.94, 43.32], [-1.6, 10.39, 42.82], [-5.34, 11.64, 42.56], [-4.0, 14.44, 42.16], [-4.68, 12.13, 41.08], [-3.87, 13.56, 40.75], [-2.31, 13.18, 40.59], [-2.24, 10.47, 39.93], [-4.6, 14.27, 39.52], [-3.1, 11.01, 37.52], [-3.63, 13.89, 37.18], [-5.78, 12.16, 36.57], [-2.06, 10.89, 36.33], [-1.46, 12.41, 35.95], [-2.82, 10.41, 34.92], [-1.54, 13.27, 34.52], [-3.09, 13.58, 34.23], [-5.21, 12.0, 33.7], [-0.7, 12.61, 33.33], [-4.41, 11.48, 31.34], [-1.85, 12.99, 31.07], [-1.7, 10.38, 30.37], [-5.41, 11.53, 30.1], [-4.29, 14.51, 29.4], [-4.6, 11.98, 28.73], [-3.82, 13.39, 28.27], [-2.25, 13.16, 28.41], [-2.32, 10.53, 27.59], [-4.41, 13.61, 26.8], [-6.2, 7.12, 43.62], [-3.84, 8.63, 43.32], [-3.61, 6.08, 42.82], [-3.33, 15.95, 42.56], [-6.01, 10.13, 42.16], [-6.7, 7.82, 41.08], [-5.89, 9.24, 40.75], [-4.33, 8.86, 40.59], [-4.25, 6.15, 39.93], [-6.62, 9.95, 39.52], [-5.12, 6.69, 37.52], [-5.64, 9.57, 37.18], [-3.77, 16.48, 36.57], [-4.07, 6.58, 36.33], [-3.47, 8.09, 35.95], [-4.83, 6.09, 34.92], [-3.56, 8.96, 34.52], [-5.1, 9.27, 34.23], [-3.2, 16.32, 33.7], [-2.72, 8.3, 33.33], [-2.69, 15.59, 31.28], [-3.76, 8.72, 31.04], [-3.67, 6.22, 30.53], [-3.53, 15.9, 29.97], [-5.9, 9.99, 29.72], [-6.55, 7.67, 28.71], [-6.0, 9.18, 28.24], [-4.5, 8.94, 27.72], [-4.38, 6.24, 27.64], [-7.09, 9.82, 27.28]], "relaxed_positions_A": [[-6.04, 8.44, 6.78], [-4.02, 14.58, 6.78], [-4.03, 10.17, 7.16], [-2.01, 12.09, 7.13], [0.0, 10.29, 9.81], [-6.04, 7.83, 9.88], [-2.01, 12.21, 9.88], [-4.03, 14.06, 10.06], [-2.01, 12.19, 12.66], [-4.03, 9.75, 12.83], [-4.03, 14.07, 12.83], [-6.04, 7.31, 13.01], [-4.03, 5.43, 15.59], [-2.01, 11.63, 15.77], [-6.04, 7.31, 15.77], [-4.03, 9.19, 15.95], [-6.04, 7.31, 18.53], [-4.03, 13.51, 18.71], [-4.03, 9.19, 18.71], [-2.01, 11.07, 18.89], [-0.06, 9.17, 21.49], [-5.97, 6.72, 21.69], [-2.04, 11.1, 21.68], [-4.01, 13.01, 21.81], [-2.17, 11.12, 24.48], [-4.12, 8.73, 24.78], [-4.1, 13.29, 24.67], [-1.84, 14.79, 24.84], [2.02, 8.44, 6.78], [0.01, 5.95, 6.78], [-0.0, 1.54, 7.16], [-6.04, 12.09, 7.13], [-4.03, 10.29, 9.81], [2.02, 7.83, 9.88], [-6.04, 12.21, 9.88], [-0.0, 5.43, 10.06], [-6.04, 12.19, 12.66], [0.0, 1.12, 12.83], [0.0, 5.43, 12.83], [2.01, 7.31, 13.01], [-4.03, 14.07, 15.59], [-6.04, 11.63, 15.77], [2.01, 7.31, 15.77], [0.0, 0.56, 15.95], [2.01, 7.31, 18.53], [0.0, 4.87, 18.71], [0.0, 0.56, 18.71], [-6.04, 11.07, 18.89], [-4.05, 9.22, 21.51], [2.04, 6.83, 21.61], [-5.99, 11.12, 21.63], [-0.05, 4.34, 21.59], [-6.08, 11.37, 24.42], [-7.7, 8.78, 24.55], [-0.06, 4.51, 24.13], [1.84, 6.39, 24.66], [-2.01, 8.44, 6.78], [-4.02, 5.95, 6.78], [-0.0, 10.17, 7.16], [-2.01, 3.46, 7.13], [0.0, 1.66, 9.81], [-2.01, 7.83, 9.88], [-2.01, 3.58, 9.88], [-4.03, 5.43, 10.06], [-2.01, 3.56, 12.66], [0.0, 9.75, 12.83], [-4.03, 5.43, 12.83], [-2.01, 7.31, 13.01], [0.0, 5.43, 15.59], [-2.01, 3.0, 15.77], [-2.01, 7.31, 15.77], [0.0, 9.19, 15.95], [-2.01, 7.31, 18.53], [-4.03, 4.87, 18.71], [0.0, 9.19, 18.71], [-2.01, 2.44, 18.89], [0.06, 0.57, 21.46], [-2.12, 6.77, 21.69], [-2.05, 2.34, 21.64], [0.02, 12.86, 21.89], [-1.84, 2.34, 24.39], [-0.28, 8.57, 24.76], [0.09, 12.7, 24.71], [-2.1, 6.01, 24.88], [0.86, 9.29, 43.6], [-0.8, 2.17, 43.31], [3.45, 8.25, 42.8], [-0.29, 9.5, 42.54], [-2.97, 3.67, 42.14], [0.37, 9.99, 41.06], [1.18, 11.42, 40.74], [-1.29, 2.41, 40.57], [2.82, 8.33, 39.91], [0.45, 12.13, 39.51], [1.95, 8.87, 37.51], [-2.6, 3.12, 37.16], [-0.73, 10.02, 36.55], [3.0, 8.75, 36.31], [-0.43, 1.64, 35.93], [2.24, 8.27, 34.9], [-0.52, 2.5, 34.5], [-2.06, 2.81, 34.22], [-0.16, 9.86, 33.69], [0.32, 1.84, 33.32], [0.79, 9.55, 31.31], [-0.84, 2.21, 30.95], [3.3, 8.3, 30.08], [-0.3, 9.59, 30.14], [-3.18, 3.9, 29.56], [0.35, 10.13, 28.69], [1.07, 11.58, 28.22], [-1.41, 2.61, 28.11], [2.59, 8.54, 27.52], [0.25, 12.15, 26.95], [-1.15, 4.98, 43.6], [1.21, 6.49, 43.31], [1.44, 3.94, 42.8], [-2.3, 5.18, 42.54], [-0.96, 7.99, 42.14], [-1.64, 5.68, 41.06], [-0.83, 7.1, 40.74], [0.72, 6.72, 40.57], [0.8, 4.01, 39.91], [-1.57, 7.81, 39.51], [-0.07, 4.55, 37.51], [-0.59, 7.43, 37.16], [-2.74, 5.71, 36.55], [0.98, 4.44, 36.31], [1.58, 5.95, 35.93], [0.22, 3.95, 34.9], [1.5, 6.82, 34.5], [-0.05, 7.13, 34.22], [-2.17, 5.54, 33.69], [2.33, 6.16, 33.32], [-1.31, 4.95, 31.23], [1.23, 6.41, 30.93], [1.35, 3.81, 30.26], [-2.42, 5.29, 30.12], [-0.79, 8.02, 29.85], [-1.77, 5.9, 28.72], [-0.78, 7.21, 28.36], [0.73, 6.64, 28.22], [0.82, 3.94, 27.51], [-1.39, 8.16, 27.25], [-4.17, 11.45, 43.6], [-1.81, 12.96, 43.31], [-1.58, 10.41, 42.8], [-5.32, 11.65, 42.54], [-3.98, 14.46, 42.14], [-4.66, 12.15, 41.06], [-3.85, 13.58, 40.74], [-2.3, 13.19, 40.57], [-2.22, 10.49, 39.91], [-4.59, 14.29, 39.51], [-3.09, 11.03, 37.51], [-3.61, 13.9, 37.16], [-5.76, 12.18, 36.55], [-2.04, 10.91, 36.31], [-1.44, 12.43, 35.93], [-2.8, 10.43, 34.9], [-1.52, 13.29, 34.5], [-3.07, 13.6, 34.22], [-5.19, 12.02, 33.69], [-0.68, 12.63, 33.32], [-4.38, 11.46, 31.35], [-1.83, 13.0, 31.05], [-1.66, 10.4, 30.41], [-5.39, 11.53, 30.12], [-4.29, 14.49, 29.41], [-4.58, 11.96, 28.75], [-3.82, 13.38, 28.27], [-2.24, 13.16, 28.4], [-2.29, 10.53, 27.57], [-4.43, 13.58, 26.81], [-6.18, 7.14, 43.6], [-3.82, 8.65, 43.31], [-3.59, 6.09, 42.8], [-3.31, 15.97, 42.54], [-5.99, 10.15, 42.14], [-6.68, 7.84, 41.06], [-5.87, 9.26, 40.74], [-4.31, 8.88, 40.57], [-4.23, 6.17, 39.91], [-6.6, 9.97, 39.51], [-5.1, 6.71, 37.51], [-5.62, 9.59, 37.16], [-3.75, 16.49, 36.55], [-4.05, 6.59, 36.31], [-3.45, 8.11, 35.93], [-4.81, 6.11, 34.9], [-3.54, 8.98, 34.5], [-5.08, 9.29, 34.22], [-3.18, 16.33, 33.69], [-2.7, 8.32, 33.32], [-2.69, 15.57, 31.29], [-3.7, 8.73, 30.99], [-3.65, 6.2, 30.6], [-3.53, 15.88, 29.97], [-5.9, 9.98, 29.76], [-6.55, 7.66, 28.73], [-5.98, 9.17, 28.27], [-4.47, 8.92, 27.79], [-4.36, 6.24, 27.62], [-7.06, 9.82, 27.31]], "largest_force_eV_per_A": 0.053}, "notes_on_the_results": {"warnings": ["The slab of BaSiO₃ carries a field, by which its levels are put 0.31 eV higher at the interface than in its middle. The values are less sure for that."]}, "run_times": ["structure search with the learned potential PET-MAD and D3 (204 atoms): 542 s on 16 vCPUs (AMD EPYC).", "r²SCAN+rVV10 potentials and edges of a bulk crystal in our DFT code, 2 runs (4 to 20 atoms): 8 to 14 s each on 16 vCPUs (AMD EPYC, Intel Xeon).", "HSE06 band edges of a bulk crystal in our DFT code, 2 runs (4 to 20 atoms): 9 to 12 s each on 16 vCPUs (AMD EPYC).", "r²SCAN+rVV10 relaxation of a slab in our DFT code, 3 runs (84 to 204 atoms): 69 to 1,186 s each on 16 vCPUs (AMD EPYC, Intel Xeon).", "r²SCAN+rVV10 single point of a slab in our DFT code, 3 runs (84 to 204 atoms): 163 to 431 s each on 16 vCPUs (Intel Xeon)."]}